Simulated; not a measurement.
{"property": "local vibrational modes of a defect", "host": "bixbyite Y₂O₃", "formula": "Y2O3", "defect": "a vacancy of Y paired with an interstitial H", "symbol": "v_Y–H_i", "charge": "-2", "space_group_of_the_host": "Ia-3", "series": ["Local modes of an interstitial H paired with another defect, in bixbyite Y₂O₃", "Local modes of v_Y–H_i in bixbyite Y₂O₃, by charge", "Local modes of v_Y–H_i(-2) across hosts"], "method": "Every value is calculated by DFT, and not measured, in the plane-wave PAW program VASP 6.6.1, and is in the meta-GGA r²SCAN unless it's under another method's name. The cell has 80 sites, on the lattice of r²SCAN in our DFT code, with one mean-value k-point, a cutoff of 500 eV and the PAW files H_GW, O_GW_new and Y_sv. Its charge has a uniform background, and its forces no correction for that. Each run began with a rough one in PBEsol, from neutral atoms, whose mismatch in charge can set off a BRMIX warning there. The form and spin that it starts from were the lowest at this charge in HSE06, in a search of many sites, shapes and spins in our DFT code, on an earlier build, in which this charge is stable for some Fermi levels. That leaves out states whose carrier spreads into the host's bands. Such a search misses a lower form in about 4% of cases. r²SCAN relaxed that start, and moved the light atom (H#1) by ±0.02 Å along three axes. The other force constants began as the perfect supercell's in r²SCAN, with guessed springs for new bonds. Those that a local mode needs were then calculated, by further moves along it, until at least 95% of it lay along calculated moves. That analysis is by our own code. To compare methods, the screened hybrid HSE06 and the GGAs PBEsol and RPBE were each set to relax the defect in that cell, and to move it there along the highest of those modes, up to three (only the highest of a degenerate set), allowing for a small change in their shape. All keep that one lattice. Each method's own would change its values. A stretch's anharmonic levels solve Schrödinger's equation on r²SCAN's curve along that mode alone. That leaves out its coupling to bends, rotation and the neighbours' own motion, which matters most for H between two atoms or in a strong hydrogen bond. There is no dispersion term, spin–orbit coupling, temperature or zero-point expansion of the lattice.", "lab_check": "For modes of H, r²SCAN passed a check against 43 measured lines, mostly stretches, in Si, Ge, III–V and II–VI compounds and oxides. Taking the anharmonic fundamental where one is given, it was 3.3% off on average and 12% at worst, and its changes between defects in one host were 15% off, with the right sign in all 61 that were over 3%. Ten of those stretches have only a harmonic value, which was 5% too high on average. With the same anharmonic shifts, HSE06 was about 4% off (mostly too high), PBEsol 6% (mostly too low) and RPBE 3%. Over both H and heavier atoms, 45 isotope shifts were 4.6% off. Most of the measured lines were read in abstracts, reviews and tables, and no mode in a gap of the host's bands was among them.", "known_error": "In 95 defects in oxides, nitrides and other crystals with wide gaps, a cell of about twice this size changed local modes by 0.5% on average and 2.6% at most, but for one that relaxed otherwise. A 2×2×2 k-mesh changed those of about 120 defects by 0.2% on average and 3% at most. Harder PAW files at 950 eV changed 115 defects' modes by 0.5% on average and 7% at most. Moving every atom changed three defects' by at most 0.2%. A mode near a band's edge can count as local in one cell and not in another, and one can be missed if it's weakly localised, above all in a gap, or if it lies mostly on a displaced neighbour. Under 1,000 cm⁻¹ HSE06's values, which come from its forces, are now and then rough. ", "definitions": "A local mode here lies outside the perfect crystal's phonon bands (over 1% above their top, or in a gap and 2.5% clear of them), and has at least 30% of its kinetic energy on the light atoms and their neighbours. The defect's other atoms may have modes of their own, which are given apart, and only where they were calculated and lie over 2% above the bands. The point group is that of the atoms within about 3 Å of the defect, to 0.05 Å. Modes that it makes degenerate are given as one, at their mean, since the cell's shape and its k-points can split them, and can lower the point group too. Wavenumbers are harmonic unless they're called anharmonic, and are for each element's commonest isotope. Whether a mode shows in infrared absorption or Raman scattering isn't calculated. A light atom's force constants and own wavenumbers are with every other atom held, along its three principal axes, and aren't lines of a spectrum. Its quartiles are those of the wavenumbers among which its kinetic energy along that axis is shared once all atoms move. Inside the host's bands these are rough, since they rest mostly on the perfect crystal's force constants, and are no sharp lines. A small v is a vacancy.", "notes": ["HSE06 has no value for a mode that may mix strongly with others in that method, or that it found unstable."], "structure_in_r²SCAN": {"shape": "One H lies between the sites, with 1 O at 0.97 Å. A 6-fold site of Y is empty, 1.35 Å from the H.", "point_group": "C1", "atoms_Å": {"H#1": "0.000 0.000 0.000", "O#2": "0.404 0.584 0.667", "O#3": "0.489 -1.478 -1.624", "O#4": "-2.204 -1.920 1.419"}, "largest_force_left_eV/Å": 0.008}, "electrons_in_r²SCAN": {"net_spin_μB": 0, "least_gap_within_one_spin_at_the_k_point_eV": 4.66, "energies_of_other_net_spins_above_it_unrelaxed_eV": {"2 μB": 4.83}}, "top_of_the_host's_phonon_bands_in_r²SCAN": "619 cm⁻¹, from the force constants of a perfect cell of 160 sites. Those lack the long-range field of the longest longitudinal optical waves, which may lie higher, or in a gap. Without that field a gap among the optical bands can also close, and a mode in it then isn't listed.", "local_modes": [{"r²SCAN_wavenumber_cm⁻¹": 3578, "degeneracy": 1, "lies": "478% above the host's phonon bands", "motion": "It mainly stretches O#2–H#1.", "shares_of_its_kinetic_energy": {"H#1": 0.94, "O#2": 0.06}, "moves_for_a_longest_of_1": {"H#1": "-0.43 -0.59 -0.68", "O#2": "0.03 0.04 0.04"}, "changes_of_bonds_with_those_moves": {"H#1–O#2": 1.06}, "direction_of_H#1's_move": "10° from a ⟨111⟩ direction", "isotopes_in_r²SCAN": [{"change": "D in place of H at H#1", "wavenumber_cm⁻¹": 2606, "shift_cm⁻¹": -972.6, "ratio_of_H's_to_D's": 1.373}, {"change": "¹⁸O in place of ¹⁶O at O#2", "wavenumber_cm⁻¹": 3567, "shift_cm⁻¹": -11.8}], "anharmonic_in_r²SCAN": {"fundamental_cm⁻¹": 3391, "change_from_the_harmonic_%": -5.3, "first_overtone_cm⁻¹": 6583, "fundamental_with_D_cm⁻¹": 2507, "ratio_of_H's_to_D's": 1.352, "change_in_O#2–H#1_in_Å_and_energy_in_eV": ["-0.254 2.901", "-0.127 0.497", "0.000 0.000", "0.127 0.268", "0.254 0.812", "0.381 1.398", "0.507 1.916"], "notes": ["Of the terms that are left out, the neighbours' giving way to its mean pull would by itself lower it by roughly 1%."]}, "by_method_cm⁻¹": {"r²SCAN": 3578, "HSE06": 3670, "PBEsol": 3442, "RPBE": 3477}, "methods'_range_as_%_of_their_mean": 6.5}, {"r²SCAN_wavenumber_cm⁻¹": 820, "degeneracy": 1, "lies": "32% above the host's phonon bands", "motion": "H#1 moves across its bond to O#2: a bend, or wag.", "shares_of_its_kinetic_energy": {"H#1": 0.95, "O#2": 0.03}, "moves_for_a_longest_of_1": {"H#1": "-0.04 -0.74 0.67"}, "direction_of_H#1's_move": "4° from a ⟨110⟩ direction", "isotopes_in_r²SCAN": [{"change": "D in place of H at H#1", "no_value": "It then mixes with other modes, or no longer counts as local."}, {"change": "¹⁸O in place of ¹⁶O at O#2", "wavenumber_cm⁻¹": 818, "shift_cm⁻¹": -1.5}], "by_method_cm⁻¹": {"r²SCAN": 820, "HSE06": 844, "PBEsol": 818, "RPBE": 829}, "methods'_range_as_%_of_their_mean": 3.2}, {"r²SCAN_wavenumber_cm⁻¹": 658, "degeneracy": 1, "lies": "6% above the host's phonon bands", "motion": "H#1 moves across its bond to O#2: a bend, or wag.", "shares_of_its_kinetic_energy": {"H#1": 0.46, "O#4": 0.18, "O#2": 0.06, "O#3": 0.02}, "moves_for_a_longest_of_1": {"H#1": "0.91 -0.31 -0.27", "O#2": "-0.07 0.04 0.05", "O#3": "-0.02 -0.03 -0.04", "O#4": "-0.10 0.12 -0.01"}, "direction_of_H#1's_move": "24° from a ⟨100⟩ direction", "isotopes_in_r²SCAN": [{"change": "D in place of H at H#1", "no_value": "It then mixes with other modes, or no longer counts as local."}, {"change": "¹⁸O in place of ¹⁶O at O#4", "wavenumber_cm⁻¹": 654, "shift_cm⁻¹": -3.3}], "by_method_cm⁻¹": {"r²SCAN": 658, "PBEsol": 639, "RPBE": 657}, "methods'_range_as_%_of_their_mean": 2.8}], "modes_above_the_bands_on_the_defect's_other_atoms": [{"r²SCAN_wavenumber_cm⁻¹": 644, "atom_with_the_largest_share": "O (22%), 3.2 Å from the nearest light atom, with Y at 2.13 Å, Y at 2.15 Å and Y at 2.23 Å"}], "light_atoms_in_r²SCAN": [{"atom": "H#1", "neighbours_Å": {"O#2": 0.975}, "nearest_N_O_or_F_that_it_faces": "O#3, at 2.25 Å from it and 3.08 Å from O#2, with an angle of 143° at the H", "principal_axes": [{"axis": "-0.44 -0.59 -0.68", "force_constant_eV/Å²": 44.7, "own_wavenumber_cm⁻¹": 3472, "quartiles_cm⁻¹": [3580, 3580, 3580]}, {"axis": "-0.03 -0.74 0.67", "force_constant_eV/Å²": 2.39, "own_wavenumber_cm⁻¹": 804, "quartiles_cm⁻¹": [820, 820, 820]}, {"axis": "-0.90 0.31 0.30", "force_constant_eV/Å²": 1.33, "own_wavenumber_cm⁻¹": 599, "quartiles_cm⁻¹": [610, 640, 660]}], "harmonic_zero_point_energy_saved_by_D_meV": 86}], "bonds_by_method_Å": {"H#1–O#2": {"r²SCAN": 0.975, "HSE06": 0.97, "PBEsol": 0.988, "RPBE": 0.982}, "H#1···O#3": {"r²SCAN": 2.25, "HSE06": 2.304, "PBEsol": 2.252, "RPBE": 2.167}}, "host_crystal": {"primitive_cell_Å": ["5.3045 5.3045 5.3045", "5.3045 -5.3045 -5.3045", "-5.3045 5.3045 -5.3045"], "supercell_matrices": {"80 sites": [[1, 0, 1], [0, 1, 1], [-1, -1, 0]]}}, "run_times": ["r²SCAN relaxation, force constants and local modes, in VASP, in the small cell (80 atoms): 4,731 s on 16 vCPUs (AMD EPYC).", "HSE06 relaxation and displacements, in VASP, in the small cell (80 atoms): 2,430 s on 32 vCPUs (Intel Xeon).", "PBEsol relaxation and displacements, in VASP, in the small cell (80 atoms): 513 s on 16 vCPUs (AMD EPYC).", "RPBE relaxation and displacements, in VASP, in the small cell (80 atoms): 1,029 s on 16 vCPUs (Intel Xeon).", "r²SCAN single point at another spin, in VASP, in the small cell (80 atoms): 390 s on 16 vCPUs (Intel Xeon)."]}